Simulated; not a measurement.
{"material": "P2₁/m ZrSe₃(101) on I-42d CdGeAs₂(100)", "family": "junctions of semiconductors and insulators", "design": {"substrate": "CdGeAs2", "film": "ZrSe3", "fit": 1}, "method": "One abrupt interface between two stoichiometric slabs in vacuum, at 0 K, with the film strained to the substrate. Indices are on the axes of each space group's standard setting. Each crystal was relaxed beforehand in r²SCAN+rVV10 in VASP. The learned potential PET-MAD ranked its faces and endings, and with D3 chose the arrangement, and but for magnetic metals and some other magnets set the film's thinning and inner displacements and each slab's far face, which DFT holds as they are. r²SCAN+rVV10 in our DFT code (PAW, 480 eV, dipole correction) relaxed up to 6 Å on each side of the interface, and the same atoms of each slab alone, for up to three pairs of endings. The values are those of the pair with the highest work of separation less the cost of its two cuts, which is the potential's less what the bare slabs gain in DFT. Band edges are those of the unstrained bulk crystals in HSE06, plus any spin–orbit shift from r²SCAN in VASP, lined up by the atoms' potentials in each slab's middle, and followed to the interface along any field there.", "check_against_measurements": {"summary": "The valence offsets were compared with published measurements on 103 pairs, whatever face was measured, and the conduction offsets on 40, many of them derived from measured gaps. They were 0.91 and 0.93 eV off (root mean square). Half of the valence offsets were within 0.38 eV, but 19 missed by over 1 eV, and the worst by 3.9 eV. Sorted afterwards, those with a face that is said to be made neutral by a partly filled plane, or with a warning of a field, did no better than predicting no change, and those with a gap of over 6 eV were about 1.2 eV off. The work and the dipole are unchecked. About a fifth of the library was added after this comparison: most of its magnets, ordered alloys and semimetals, every crystal of over 24 atoms, and those with Pr, Nd or a noble gas.", "properties": {"valence offset": {"bar": "missed, with a mean error in a change of 0.92 eV, against a bar of 0.35 and 1.76 for predicting no change", "least_change_taken_as_resolved": "0.95 eV"}, "conduction offset": {"bar": "missed, with a mean error in a change of 0.70 eV, against a bar of 0.35 and 1.42 for predicting no change", "least_change_taken_as_resolved": "0.95 eV"}}}, "warnings": ["Nothing tests how far the two crystals would react in time, or whether this interface could be grown. Other faces, endings or oxygen contents can give very different values."], "caution": "Some of these results are doubtful; see the notes after them.", "substrate": {"formula": "CdGeAs2", "space_group": "I-42d", "lattice_lengths_A": [5.96, 5.96, 11.266], "face": "(100)", "cells_in_the_ending": 1, "outer_planes_before_relaxing": "CdGe, As₃ at 1.4 Å, As at 1.7 Å, Cd₂Ge₂ at 3.0 Å (the cut goes through a plane of Cd₂Ge₂, and leaves it partly filled, with CdGe)", "on_the_relaxed_bare_face": "each element's outermost atom lies at a depth of 0.0 Å for Ge, 1.2 Å for As and 1.2 Å for Cd", "hse06_gap_eV": 0.45, "r2scan_rvv10_gap_without_spin_orbit_coupling_eV": 0.15, "spin_orbit_coupling_included": true, "bare_ionisation_energy_eV": 4.67, "bare_electron_affinity_eV": 4.22}, "film": {"formula": "ZrSe3", "space_group": "P2_1/m", "lattice_lengths_A": [5.418, 3.761, 9.544], "face": "(101)", "cells_in_the_ending": 1, "outer_planes_before_relaxing": "Se₂, ZrSe at 1.4 Å, ZrSe at 1.9 Å", "on_the_relaxed_bare_face": "each element's outermost atom lies at a depth of 0.0 Å for Se and 1.6 Å for Zr", "note": "The lattice lengths are the unstrained crystal's, and the bare levels the strained film's.", "hse06_gap_eV": 0.95, "r2scan_rvv10_gap_without_spin_orbit_coupling_eV": 0.56, "spin_orbit_coupling_included": true, "bare_ionisation_energy_eV": 5.54, "bare_electron_affinity_eV": 4.59}, "fit": "3 cells of ZrSe₃(101) on 2 of CdGeAs₂(100), with [010] along [001], in 134.3 Å² and 248 atoms; the film is strained by +3.0% and −0.1% in the plane and −1.0% along its normal", "values": {"valence_offset_eV": -0.7, "conduction_offset_eV": -0.21, "work_of_separation_J_per_m2": 0.4, "shortest_distance_across_A": 2.43, "interface_dipole_eV": 0.16, "alignment": "staggered (type II), with the lower conduction edge in ZrSe₃ and the higher valence edge in CdGeAs₂"}, "standard_errors": {"work_of_separation_J_per_m2": 0.02, "valence_offset_eV": 0.37, "conduction_offset_eV": 0.37, "interface_dipole_eV": 0.26, "shortest_distance_across_A": 0.01}, "definitions": {"valence_offset_eV": "The film's valence edge less the substrate's.", "conduction_offset_eV": "The film's conduction edge less the substrate's.", "work_of_separation_J_per_m2": "The energy to part the interface into two relaxed slabs, with the film still strained.", "shortest_distance_across_A": "The shortest distance between an atom of the substrate and one of the film.", "interface_dipole_eV": "How far joining raises the film's levels against the substrate's, from where a common vacuum level puts them.", "standard_errors": "Rough allowances for tied endings, a field in a slab, charge in r²SCAN's bands or a semimetal's gap on the k-mesh. They aren't statistical, and leave out the method's own error."}, "search": ["the learned potential PET-MAD, with D3's dispersion, relaxed 128 placings of 4 pairs of endings, and has a work of separation of 0.45 J/m² for this one", "CdGeAs₂ ends, before relaxing and in one cell of its face, in CdGe, As₃ at 1.4 Å, As at 1.7 Å, Cd₂Ge₂ at 3.0 Å (the cut goes through a plane of Cd₂Ge₂, and leaves it partly filled, with CdGe)", "ZrSe₃ ends, before relaxing and in one cell of its face, in Se₂, ZrSe at 1.4 Å, ZrSe at 1.9 Å"], "other_endings": ["in the same DFT with CdGeAs₂ ending in As₂, Cd₂Ge₂ at 1.5 Å, As₃ at 2.9 Å (the cut goes through a plane of As₄, and leaves it partly filled, with As₂), which ranks 0.01 J/m² behind: valence offset −0.07 eV, conduction offset +0.42 eV, dipole +0.50 eV and work of separation 0.35 J/m², with a bare ionisation energy of 4.97 eV for CdGeAs₂ and Se–As nearest across (its joined cell's furthest atom, of As, moved 1.14 Å)", "in the same DFT with ZrSe₃ ending in Se, ZrSe at 1.9 Å (the cut goes through a plane of Se₂, and leaves it partly filled, with Se), which ranks 0.09 J/m² behind: valence offset +0.09 eV, conduction offset +0.59 eV, dipole +0.85 eV and work of separation 0.35 J/m², with a bare ionisation energy of 5.42 eV for ZrSe₃ and Se–As nearest across (its joined cell's furthest atom, of Se, moved 1.35 Å; less sure, for a rearranged joined cell, a rearranged bare slab and the start of a reaction or of mixing)", "another pair of endings ties with the first, in this ranking or in the potential's alone, so its values could have come first"], "bonding": "shortest distance across 2.43 Å (Se–Ge, the film's atom first); contacts within 1.17 times their covalent radii and 0.7 Å of both atoms' shortest: Se–Ge 0.7 per nm² at 2.43 Å, Se–Cd 1.5 per nm² at 2.92–3.04 Å, Zr–As 0.7 per nm² at 3.39 Å", "structure": {"cell_A": [[0.0, 11.266, 0.0], [-11.92, 0.0, 0.0], [0.0, 0.0, 60.48]], "symbols": "Cd Ge As As As As Cd Cd Ge Ge As As As As Cd Cd Ge Ge As As As As Cd Cd Ge Ge As As As As Cd Cd Ge Ge As As As As Cd Cd Ge Ge As As As As Cd Cd Ge Ge As As As As Cd Cd Ge Ge As As As As Cd Ge Cd Ge As As As As Cd Cd Ge Ge As As As As Cd Cd Ge Ge As As As As Cd Cd Ge Ge As As As As Cd Cd Ge Ge As As As As Cd Cd Ge Ge As As As As Cd Cd Ge Ge As As As As Cd Cd Ge Ge As As As As Cd Ge Se Se Zr Se Se Zr Se Se Se Se Zr Se Se Zr Se Se Se Se Zr Se Se Zr Se Se Se Se Zr Se Se Zr Se Se Se Se Zr Se Se Zr Se Se Se Se Zr Se Se Zr Se Se Se Se Zr Se Se Zr Se Se Se Se Zr Se Se Zr Se Se Se Se Zr Se Se Zr Se Se Se Se Zr Se Se Zr Se Se Se Se Zr Se Se Zr Se Se Se Se Zr Se Se Zr Se Se Se Se Zr Se Se Zr Se Se Se Se Zr Se Se Zr Se Se Se Se Zr Se Se Zr Se Se", "substrate_atoms": 128, "positions_from_the_learned_potential_A": [[-2.93, 8.52, 8.43], [-3.58, 1.93, 7.08], [-3.74, 3.55, 8.81], [-2.01, 1.73, 8.96], [-1.0, 6.93, 8.65], [-4.76, 10.2, 8.97], [-11.82, 2.87, 10.31], [-2.79, 5.8, 10.26], [-0.07, 8.48, 10.28], [-3.06, 0.02, 10.41], [-1.52, 9.88, 11.68], [-4.64, 7.05, 11.77], [-4.35, 1.42, 11.9], [-1.48, 4.24, 11.96], [-2.98, 8.45, 13.31], [-0.0, 11.27, 13.31], [-2.98, 2.82, 13.31], [-0.0, 5.63, 13.31], [-4.47, 4.22, 14.63], [-1.66, 1.41, 14.8], [-1.32, 7.04, 14.8], [-4.47, 9.86, 14.97], [-0.0, 2.82, 16.29], [-2.98, 5.63, 16.29], [-0.0, 8.45, 16.29], [-2.98, 11.27, 16.29], [-1.49, 9.86, 17.61], [-4.64, 7.04, 17.78], [-4.3, 1.41, 17.78], [-1.49, 4.22, 17.95], [-2.98, 8.45, 19.27], [-0.0, 11.27, 19.27], [-2.98, 2.82, 19.27], [-0.0, 5.63, 19.27], [-4.47, 4.22, 20.59], [-1.66, 1.41, 20.76], [-1.32, 7.04, 20.76], [-4.47, 9.86, 20.93], [-0.0, 2.82, 22.25], [-2.98, 5.63, 22.25], [-0.0, 8.45, 22.25], [-2.98, 11.27, 22.25], [-1.49, 9.86, 23.57], [-4.64, 7.04, 23.74], [-4.3, 1.41, 23.74], [-1.49, 4.22, 23.91], [-2.98, 8.45, 25.23], [-0.0, 11.27, 25.23], [-2.98, 2.82, 25.23], [-0.0, 5.63, 25.23], [-4.49, 4.2, 26.63], [-1.59, 1.46, 26.74], [-1.36, 7.04, 26.6], [-4.49, 9.86, 26.78], [-11.76, 2.76, 28.36], [-2.97, 5.71, 28.22], [-0.08, 8.47, 28.07], [-3.02, 11.26, 28.11], [-1.79, 9.55, 29.42], [-4.49, 7.37, 29.71], [-3.99, 1.47, 29.73], [-0.76, 5.01, 29.61], [-5.84, 11.13, 30.41], [-6.0, 5.7, 30.39], [-8.89, 8.52, 8.43], [-9.54, 1.93, 7.08], [-9.7, 3.55, 8.81], [-7.97, 1.73, 8.96], [-6.96, 6.93, 8.65], [-10.72, 10.2, 8.97], [-5.86, 2.87, 10.31], [-8.75, 5.8, 10.26], [-6.03, 8.48, 10.28], [-9.02, 0.02, 10.41], [-7.48, 9.88, 11.68], [-10.6, 7.05, 11.77], [-10.31, 1.42, 11.9], [-7.44, 4.24, 11.96], [-8.94, 8.45, 13.31], [-5.96, 11.27, 13.31], [-8.94, 2.82, 13.31], [-5.96, 5.63, 13.31], [-10.43, 4.22, 14.63], [-7.62, 1.41, 14.8], [-7.28, 7.04, 14.8], [-10.43, 9.86, 14.97], [-5.96, 2.82, 16.29], [-8.94, 5.63, 16.29], [-5.96, 8.45, 16.29], [-8.94, 11.27, 16.29], [-7.45, 9.86, 17.61], [-10.6, 7.04, 17.78], [-10.26, 1.41, 17.78], [-7.45, 4.22, 17.95], [-8.94, 8.45, 19.27], [-5.96, 11.27, 19.27], [-8.94, 2.82, 19.27], [-5.96, 5.63, 19.27], [-10.43, 4.22, 20.59], [-7.62, 1.41, 20.76], [-7.28, 7.04, 20.76], [-10.43, 9.86, 20.93], [-5.96, 2.82, 22.25], [-8.94, 5.63, 22.25], [-5.96, 8.45, 22.25], [-8.94, 11.27, 22.25], [-7.45, 9.86, 23.57], [-10.6, 7.04, 23.74], [-10.26, 1.41, 23.74], [-7.45, 4.22, 23.91], [-8.94, 8.45, 25.23], [-5.96, 11.27, 25.23], [-8.94, 2.82, 25.23], [-5.96, 5.63, 25.23], [-10.41, 4.22, 26.56], [-7.64, 1.4, 26.76], [-7.31, 7.0, 26.73], [-10.45, 9.86, 26.84], [-5.96, 2.71, 28.39], [-8.81, 5.49, 28.31], [-6.0, 8.51, 28.13], [-9.03, 11.26, 28.26], [-7.73, 9.61, 29.53], [-10.93, 6.76, 29.47], [-10.02, 1.49, 29.95], [-7.61, 4.04, 30.21], [-0.11, 11.26, 30.31], [-0.08, 6.11, 31.66], [-6.91, 5.72, 53.4], [-3.93, 3.85, 53.11], [-2.54, 5.72, 51.82], [-0.5, 3.85, 52.11], [-8.35, 5.72, 51.55], [-6.34, 3.85, 51.49], [-4.78, 5.72, 50.24], [-1.6, 3.85, 50.03], [-10.27, 5.71, 48.94], [-7.2, 3.85, 48.68], [-5.57, 5.74, 47.52], [-3.56, 3.8, 47.53], [-11.63, 5.76, 47.02], [-9.61, 3.84, 47.04], [-7.98, 5.72, 45.89], [-4.91, 3.9, 45.61], [-1.58, 5.67, 44.56], [-10.41, 3.86, 44.28], [-8.78, 5.74, 43.14], [-6.77, 3.8, 43.14], [-2.92, 5.76, 42.63], [-0.9, 3.84, 42.65], [-11.19, 5.72, 41.5], [-8.12, 3.9, 41.22], [-4.79, 5.67, 40.18], [-1.7, 3.86, 39.89], [-0.07, 5.74, 38.75], [-9.98, 3.8, 38.75], [-6.13, 5.76, 38.25], [-4.11, 3.84, 38.26], [-2.48, 5.71, 37.11], [-11.35, 3.87, 36.84], [-8.07, 5.67, 35.61], [-4.92, 3.85, 35.48], [-3.22, 5.7, 34.38], [-1.21, 3.84, 34.23], [-9.12, 5.75, 33.48], [-7.22, 3.77, 33.79], [-5.57, 5.71, 32.78], [-2.73, 3.8, 32.43], [-6.91, 1.97, 53.4], [-3.93, 0.09, 53.11], [-2.54, 1.97, 51.82], [-0.5, 0.09, 52.11], [-8.35, 1.97, 51.55], [-6.34, 0.09, 51.49], [-4.78, 1.97, 50.24], [-1.6, 0.09, 50.03], [-10.27, 1.95, 48.94], [-7.2, 0.1, 48.68], [-5.57, 1.98, 47.52], [-3.56, 0.05, 47.53], [-11.63, 2.01, 47.02], [-9.61, 0.09, 47.04], [-7.98, 1.96, 45.89], [-4.91, 0.14, 45.61], [-1.58, 1.92, 44.56], [-10.41, 0.1, 44.28], [-8.78, 1.98, 43.14], [-6.77, 0.05, 43.14], [-2.92, 2.01, 42.63], [-0.9, 0.09, 42.65], [-11.19, 1.96, 41.5], [-8.12, 0.14, 41.22], [-4.79, 1.92, 40.18], [-1.7, 0.1, 39.89], [-0.07, 1.98, 38.75], [-9.98, 0.05, 38.75], [-6.13, 2.01, 38.25], [-4.11, 0.09, 38.26], [-2.49, 1.98, 37.11], [-11.34, 0.12, 36.84], [-8.16, 1.98, 35.61], [-4.88, 0.09, 35.53], [-3.27, 1.97, 34.36], [-1.27, 0.06, 34.37], [-9.16, 1.88, 33.43], [-7.12, 0.09, 33.94], [-5.66, 1.92, 32.68], [-2.58, 0.22, 32.37], [-6.91, 9.48, 53.4], [-3.93, 7.6, 53.11], [-2.54, 9.48, 51.82], [-0.5, 7.6, 52.11], [-8.35, 9.48, 51.55], [-6.34, 7.6, 51.49], [-4.78, 9.48, 50.24], [-1.6, 7.6, 50.03], [-10.27, 9.46, 48.94], [-7.2, 7.61, 48.68], [-5.57, 9.49, 47.52], [-3.56, 7.56, 47.53], [-11.63, 9.52, 47.02], [-9.61, 7.6, 47.04], [-7.98, 9.47, 45.89], [-4.91, 7.65, 45.61], [-1.58, 9.43, 44.56], [-10.41, 7.61, 44.28], [-8.78, 9.49, 43.14], [-6.77, 7.56, 43.14], [-2.92, 9.52, 42.63], [-0.9, 7.6, 42.65], [-11.19, 9.47, 41.5], [-8.12, 7.65, 41.22], [-4.79, 9.43, 40.18], [-1.7, 7.61, 39.89], [-0.07, 9.49, 38.75], [-9.98, 7.56, 38.75], [-6.13, 9.52, 38.25], [-4.11, 7.6, 38.26], [-2.49, 9.48, 37.11], [-11.33, 7.63, 36.84], [-8.12, 9.47, 35.69], [-4.87, 7.61, 35.51], [-3.27, 9.51, 34.32], [-1.3, 7.65, 34.43], [-9.11, 9.48, 33.53], [-7.15, 7.63, 33.96], [-5.6, 9.44, 32.7], [-2.52, 7.54, 32.39]], "relaxed_positions_A": [[-2.93, 8.52, 8.43], [-3.58, 1.93, 7.08], [-3.74, 3.55, 8.81], [-2.01, 1.73, 8.96], [-1.0, 6.93, 8.65], [-4.76, 10.2, 8.97], [-11.82, 2.87, 10.31], [-2.79, 5.8, 10.26], [-0.07, 8.48, 10.28], [-3.06, 0.02, 10.41], [-1.52, 9.88, 11.68], [-4.64, 7.05, 11.77], [-4.35, 1.42, 11.9], [-1.48, 4.24, 11.96], [-2.98, 8.45, 13.31], [0.0, 11.27, 13.31], [-2.98, 2.82, 13.31], [0.0, 5.63, 13.31], [-4.47, 4.22, 14.63], [-1.66, 1.41, 14.8], [-1.32, 7.04, 14.8], [-4.47, 9.86, 14.97], [0.0, 2.82, 16.29], [-2.98, 5.63, 16.29], [0.0, 8.45, 16.29], [-2.98, 11.27, 16.29], [-1.49, 9.86, 17.61], [-4.64, 7.04, 17.78], [-4.3, 1.41, 17.78], [-1.49, 4.22, 17.95], [-2.98, 8.45, 19.27], [0.0, 11.27, 19.27], [-2.98, 2.82, 19.27], [0.0, 5.63, 19.27], [-4.47, 4.22, 20.59], [-1.66, 1.41, 20.76], [-1.32, 7.04, 20.76], [-4.47, 9.86, 20.93], [0.0, 2.82, 22.25], [-2.98, 5.63, 22.25], [0.0, 8.45, 22.25], [-2.98, 11.27, 22.25], [-1.49, 9.86, 23.57], [-4.64, 7.04, 23.74], [-4.3, 1.41, 23.74], [-1.49, 4.22, 23.91], [-2.98, 8.45, 25.23], [0.0, 11.27, 25.23], [-2.98, 2.82, 25.23], [0.0, 5.63, 25.23], [-4.49, 4.19, 26.64], [-1.59, 1.46, 26.75], [-1.34, 7.05, 26.62], [-4.47, 9.89, 26.81], [-11.71, 2.69, 28.35], [-2.89, 5.66, 28.22], [-0.06, 8.45, 28.08], [-2.96, 11.25, 28.14], [-1.77, 9.52, 29.45], [-4.43, 7.33, 29.72], [-3.9, 1.49, 29.78], [-0.66, 4.94, 29.66], [-5.86, 11.22, 30.34], [-6.01, 5.72, 30.4], [-8.89, 8.52, 8.43], [-9.54, 1.93, 7.08], [-9.7, 3.55, 8.81], [-7.97, 1.73, 8.96], [-6.96, 6.93, 8.65], [-10.72, 10.2, 8.97], [-5.86, 2.87, 10.31], [-8.75, 5.8, 10.26], [-6.03, 8.48, 10.28], [-9.02, 0.02, 10.41], [-7.48, 9.88, 11.68], [-10.6, 7.05, 11.77], [-10.31, 1.42, 11.9], [-7.44, 4.24, 11.96], [-8.94, 8.45, 13.31], [-5.96, 11.27, 13.31], [-8.94, 2.82, 13.31], [-5.96, 5.63, 13.31], [-10.43, 4.22, 14.63], [-7.62, 1.41, 14.8], [-7.28, 7.04, 14.8], [-10.43, 9.86, 14.97], [-5.96, 2.82, 16.29], [-8.94, 5.63, 16.29], [-5.96, 8.45, 16.29], [-8.94, 11.27, 16.29], [-7.45, 9.86, 17.61], [-10.6, 7.04, 17.78], [-10.26, 1.41, 17.78], [-7.45, 4.22, 17.95], [-8.94, 8.45, 19.27], [-5.96, 11.27, 19.27], [-8.94, 2.82, 19.27], [-5.96, 5.63, 19.27], [-10.43, 4.22, 20.59], [-7.62, 1.41, 20.76], [-7.28, 7.04, 20.76], [-10.43, 9.86, 20.93], [-5.96, 2.82, 22.25], [-8.94, 5.63, 22.25], [-5.96, 8.45, 22.25], [-8.94, 11.27, 22.25], [-7.45, 9.86, 23.57], [-10.6, 7.04, 23.74], [-10.26, 1.41, 23.74], [-7.45, 4.22, 23.91], [-8.94, 8.45, 25.23], [-5.96, 11.27, 25.23], [-8.94, 2.82, 25.23], [-5.96, 5.63, 25.23], [-10.4, 4.2, 26.57], [-7.64, 1.4, 26.78], [-7.28, 7.01, 26.75], [-10.44, 9.86, 26.85], [-5.96, 2.72, 28.4], [-8.76, 5.45, 28.27], [-5.96, 8.52, 28.14], [-9.01, 11.24, 28.27], [-7.7, 9.6, 29.55], [-10.87, 6.71, 29.45], [-9.98, 1.45, 30.0], [-7.6, 4.05, 30.3], [-0.05, 11.2, 30.32], [-0.09, 6.19, 31.63], [-6.98, 5.75, 53.33], [-4.0, 3.87, 53.04], [-2.6, 5.75, 51.75], [-0.57, 3.87, 52.04], [-8.42, 5.75, 51.48], [-6.4, 3.87, 51.42], [-4.85, 5.75, 50.17], [-1.67, 3.87, 49.96], [-10.33, 5.73, 48.87], [-7.26, 3.88, 48.61], [-5.64, 5.76, 47.46], [-3.63, 3.83, 47.46], [-11.69, 5.79, 46.96], [-9.68, 3.87, 46.97], [-8.05, 5.75, 45.83], [-4.98, 3.93, 45.54], [-1.64, 5.7, 44.5], [-10.48, 3.88, 44.22], [-8.85, 5.76, 43.07], [-6.84, 3.83, 43.07], [-2.98, 5.79, 42.57], [-0.97, 3.87, 42.58], [-11.26, 5.75, 41.44], [-8.19, 3.93, 41.15], [-4.85, 5.7, 40.11], [-1.77, 3.88, 39.83], [-0.14, 5.76, 38.68], [-10.05, 3.83, 38.69], [-6.19, 5.79, 38.18], [-4.18, 3.87, 38.2], [-2.54, 5.74, 37.06], [-11.42, 3.9, 36.78], [-8.18, 5.69, 35.5], [-4.98, 3.86, 35.43], [-3.29, 5.75, 34.33], [-1.29, 3.88, 34.19], [-9.17, 5.8, 33.34], [-7.3, 3.8, 33.67], [-5.61, 5.76, 32.79], [-2.8, 3.87, 32.38], [-6.98, 1.99, 53.33], [-4.0, 0.12, 53.04], [-2.6, 1.99, 51.75], [-0.57, 0.12, 52.04], [-8.42, 2.0, 51.48], [-6.4, 0.12, 51.42], [-4.85, 2.0, 50.17], [-1.67, 0.12, 49.96], [-10.33, 1.98, 48.87], [-7.26, 0.12, 48.61], [-5.64, 2.01, 47.46], [-3.63, 0.07, 47.46], [-11.69, 2.04, 46.96], [-9.68, 0.11, 46.97], [-8.05, 1.99, 45.83], [-4.98, 0.17, 45.54], [-1.64, 1.94, 44.5], [-10.48, 0.13, 44.22], [-8.85, 2.01, 43.07], [-6.84, 0.07, 43.07], [-2.98, 2.04, 42.57], [-0.97, 0.11, 42.58], [-11.26, 1.99, 41.44], [-8.19, 0.17, 41.15], [-4.85, 1.94, 40.11], [-1.77, 0.13, 39.83], [-0.14, 2.01, 38.68], [-10.05, 0.07, 38.69], [-6.19, 2.04, 38.18], [-4.18, 0.11, 38.2], [-2.54, 2.01, 37.06], [-11.43, 0.14, 36.76], [-8.25, 2.02, 35.49], [-4.95, 0.13, 35.48], [-3.32, 1.99, 34.29], [-1.34, 0.08, 34.36], [-9.22, 1.89, 33.27], [-7.19, 0.13, 33.86], [-5.69, 1.94, 32.64], [-2.66, 0.28, 32.26], [-6.98, 9.5, 53.33], [-4.0, 7.63, 53.04], [-2.6, 9.5, 51.75], [-0.57, 7.63, 52.04], [-8.42, 9.51, 51.48], [-6.4, 7.63, 51.42], [-4.85, 9.51, 50.17], [-1.67, 7.63, 49.96], [-10.33, 9.49, 48.87], [-7.26, 7.63, 48.61], [-5.64, 9.52, 47.46], [-3.63, 7.58, 47.46], [-11.69, 9.55, 46.96], [-9.68, 7.62, 46.97], [-8.05, 9.5, 45.83], [-4.98, 7.68, 45.54], [-1.64, 9.46, 44.5], [-10.48, 7.64, 44.22], [-8.85, 9.52, 43.07], [-6.84, 7.58, 43.07], [-2.98, 9.55, 42.57], [-0.97, 7.62, 42.58], [-11.26, 9.5, 41.44], [-8.19, 7.68, 41.15], [-4.85, 9.46, 40.11], [-1.77, 7.64, 39.83], [-0.14, 9.52, 38.68], [-10.05, 7.58, 38.69], [-6.19, 9.55, 38.18], [-4.18, 7.62, 38.2], [-2.55, 9.51, 37.06], [-11.41, 7.65, 36.76], [-8.21, 9.51, 35.61], [-4.94, 7.64, 35.48], [-3.32, 9.55, 34.26], [-1.37, 7.67, 34.39], [-9.18, 9.52, 33.44], [-7.2, 7.68, 33.89], [-5.64, 9.47, 32.67], [-2.66, 7.6, 32.34]], "largest_force_eV_per_A": 0.048}, "notes_on_the_results": {"known_limit": "Our DFT code often warns that a k-mesh, which is shifted off Γ, lacks the crystal's symmetry. For 107 bulk crystals with that warning, the HSE06 gaps were within 0.1 eV of VASP's. Its effect on the slabs is untested. ", "warnings": ["CdGeAs₂'s bare levels, and so the dipole, are those of its partly filled plane, and may be far from a real surface's. So may the line-up, where the crystals hardly bond.", "In r²SCAN's narrower gaps the two crystals' bands overlap, so charge that passes between them may make the offsets too small.", "Alone, the slab of CdGeAs₂ has rearranged, moving an atom of Ge by 1.3 Å, much as in the joined cell. Its bare levels are that slab's, and the work is measured against it."]}, "run_times": ["structure search with the learned potential PET-MAD and D3 (248 atoms): 903 s on 16 vCPUs (AMD EPYC).", "r²SCAN+rVV10 potentials and edges of a bulk crystal in our DFT code, 2 runs (8 atoms): 8 to 10 s each on 16 vCPUs (AMD EPYC).", "HSE06 band edges of a bulk crystal in our DFT code, 2 runs (8 atoms): 9 to 21 s each on 16 vCPUs (AMD EPYC).", "r²SCAN+rVV10 relaxation of a slab in our DFT code, 3 runs (248 atoms): 574 to 1,157 s each on 60 vCPUs (Intel Xeon).", "r²SCAN+rVV10 single point of a slab in our DFT code, 3 runs (248 atoms): 299 to 398 s each on 60 vCPUs (Intel Xeon).", "r²SCAN+rVV10 relaxation of a slab in our DFT code, 4 runs (120 to 128 atoms): 372 to 615 s each on 16 vCPUs (Intel Xeon).", "r²SCAN+rVV10 single point of a slab in our DFT code, 4 runs (120 to 128 atoms): 116 to 411 s each on 16 vCPUs (Intel Xeon).", "r²SCAN+rVV10 relaxation of a slab in our DFT code, with no result as it stopped with an error, 6 runs: 483 to 1,029 s each on 16 vCPUs (Intel Xeon).", "r²SCAN+rVV10 single point of a slab in our DFT code, with no result as it stopped with an error, 6 runs: 386 to 1,027 s each on 16 vCPUs (Intel Xeon)."]}